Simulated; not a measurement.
{"formula": "Sr5Ru4O15", "space_group": "P-3c1", "property": "Bader charges", "method": {"name": "r²SCAN, with Bader's analysis of the density", "program": "our DFT code", "known_error": "In our tests on over 100 crystals, our DFT code's and VASP's mean charges of an element differed by 0.01 e in the median, and by about 0.3 e at most, in perchlorates, where our DFT code's match a calculation with all the electrons."}, "notes": ["Sites are numbered by element in the order of the structure's list, and are given only where an element's atoms differ by 0.05 e or more.", "A Bader charge is not an oxidation state: in a salt it's usually smaller, and in an alloy it also counts how the atoms share the space.", "Our own script averages the atoms' charges, and gives any maximum of the density on a bond between two like atoms of a non-metal or metalloid to those atoms.", "The remaining notes are on the crystal's structure and ground state.", "r²SCAN can choose the wrong magnetic order, or give one to a crystal that really has none."], "caution": "The crystal's structure or ground state is in some doubt; see the notes after the results.", "values": {"mean_charges_e": {"Sr": 1.65, "Ru": 2.08, "O": -1.1}, "charges_of_unlike_sites_e": {"O1": -1.15, "O2": -1.14, "O3": -1.05}, "mean_basin_volumes_Å3": {"Sr": 15.6, "Ru": 9.8, "O": 12.2}}, "structure": {"cell": {"a": 5.563, "c": 22.445}, "sites": [["Sr", "2a", 0, 0, 0.25], ["Sr", "4d", "1/3", "2/3", 0.037], ["Sr", "4d", "1/3", "2/3", 0.3567], ["Ru", "4c", 0, 0, 0.0945], ["Ru", "4d", "1/3", "2/3", 0.1992], ["O", "6f", 0.4582, 0, 0.25], ["O", "12g", 0.1258, 0.3377, 0.6529], ["O", "12g", 0.1231, 0.3288, 0.4455]], "relaxed_in": "r²SCAN", "starting_structure": "a guess, made by putting other elements into another crystal's structure, and relaxing or resizing it with learned potentials"}, "ground_state": {"method": "r²SCAN", "program": "our DFT code", "energy_above_hull_meV_per_atom": 0, "magnetic_order": "antiferromagnetic"}, "notes_on_the_results": {"notes": ["The remaining notes are on the crystal's structure and ground state.", "Without a U, the gap in r²SCAN of a compound with moments on an open d shell can be several times too narrow.", "The ground state leaves out spin–orbit coupling, which is strong on Ru, and can change or remove the moments, and with them the order and any gap."]}, "run_times": {"this_property": ["Our DFT code, r²SCAN single point with Bader charges (48 atoms, 98 k-points, spin-polarised): 97 s on 16 vCPUs (AMD EPYC)."]}}